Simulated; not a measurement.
{"property": "segregation of a dopant, solute or vacancy to a planar fault", "host": "InSb", "host_structure": "zinc-blende", "fault": "intrinsic stacking fault on (1 1 1)", "guest": "Se on a site of Sb, at a charge of +1", "series": ["Guests on sites of Sb at the intrinsic stacking fault on (1 1 1) in zinc-blende InSb"], "definition": "A segregation energy is that of the cell with the guest at a site, less that with it at the reference, 8.1 Å from the fault's middle. A negative one means that the fault binds the guest. The cell has a uniform background of opposite charge, and no free carriers. The record is for this charge alone, which needn't be the stable one. The fault is polar: in r²SCAN an electron's potential energy steps by +0.004 eV across it, as the height rises towards the cation face. So a positive guest lies 0.004 eV higher anywhere below the fault, until free carriers screen the step. Its energies are shifted to count from the crystal on the other side, with the repeated cell's own field taken out. Every method takes r²SCAN's step, so they agree more than they otherwise would. ", "method": "r²SCAN in VASP 6.6.1, with plane waves and PAW, in a fixed periodic cell of 120 sites, in which the faults lie 19 Å apart and the guest 16.1 Å from its images. The learned potential PET-MAD, which knows no charge, relaxed 20 starts, with the guest or its neighbours pushed off each site. r²SCAN relaxed every atom, from each ideal site, shaken and without symmetry. It took the PAW files Sb_GW, In and Se, and our own optimiser moved the atoms. Any Bader charges are critic2's, on VASP's grid, and any moments are within the PAW spheres. The plane waves had a cutoff of 350 eV, with Gaussian smearing of 0.01 eV, and energies are taken to zero width. The k-mesh was 2×2×1, shifted off Γ. Each final structure was run with and without spin, unless it had closed shells and a gap of over 0.4 eV, and the lower state kept. HSE06 and PBEsol repeated the main sites as single points on r²SCAN's structures, at 350 and 350 eV. The structures were scaled by 0.996 for PBEsol, which brings the pure host to that functional's own volume. HSE06 began from r²SCAN's spin, at the one k-point (¼, ¼, ¼) and with a coarser grid for the orbitals, and its energies add r²SCAN's change from those to its own mesh and grid. There is no spin–orbit coupling, and no vibration or temperature. Neighbours are listed out to 3.47 Å, or to 1.22 times the nearest one's distance if that is more. The clean fault's and the perfect crystal's values are from smaller cells, with their own meshes and cutoffs. VASP's warning BRMIX is harmless where it comes from starting a charged cell with neutral atoms' densities.", "known_errors": "No segregation energy has been checked against a measurement. Wider or longer cells moved ten guests' energies by 0.003 eV (3%) on average, and at most by 0.019. A search with about three times the starts, and harder shakes, changed one of 32 cases drawn at random by over 0.01 eV: an interstitial H, by 0.08. None of those guests had a lone pair. Any checks and tests that are quoted were made in another program, our DFT code, on like cells. On 33 cases in semiconductors, the two programs' segregation energies differed on average by 0.005 eV (2%) in r²SCAN and 0.004 (2%) in HSE06, and at most by 0.04 of 1.5 eV.", "segregation_energy_on_the_site_nearest_the_fault's_middle_eV": {"r2SCAN": -0.017, "HSE06": -0.016, "PBEsol": -0.018}, "agreement": "The methods agree on the sign. They span 0.002, or 12% of their mean size.", "sites": [{"height_ang": -0.48, "segregation_energy_eV": {"r2SCAN": -0.017, "HSE06": -0.016, "PBEsol": -0.018}, "r2SCAN": {"without_the_guest": {"stacking": "hexagonal", "neighbours_ang": "3 In at 2.844, 1 In at 2.855"}, "neighbours_ang": "3 In at 2.823, 1 In at 2.836", "move_off_the_site_ang": 0.01, "bader_charge_e": -0.8, "gap_on_a_mesh_that_misses_the_band_edges_eV": 1.09}}, {"height_ang": 3.33, "segregation_energy_eV": {"r2SCAN": -0.007, "HSE06": -0.008, "PBEsol": -0.008}, "r2SCAN": {"without_the_guest": {"stacking": "hexagonal", "neighbours_ang": "3 In at 2.843, 1 In at 2.854"}, "neighbours_ang": "2 In at 2.822, 1 In at 2.827, 1 In at 2.832", "move_off_the_site_ang": 0.0, "bader_charge_e": -0.8, "gap_on_a_mesh_that_misses_the_band_edges_eV": 1.07}}, {"height_ang": -4.28, "segregation_energy_eV": {"r2SCAN": 0.006}, "r2SCAN": {"without_the_guest": {"stacking": "cubic", "neighbours_ang": "4 In at 2.843"}, "neighbours_ang": "3 In at 2.823, 1 In at 2.828", "move_off_the_site_ang": 0.01, "bader_charge_e": -0.8, "gap_on_a_mesh_that_misses_the_band_edges_eV": 1.07}}, {"height_ang": 7.12, "segregation_energy_eV": {"r2SCAN": 0.009}, "r2SCAN": {"without_the_guest": {"stacking": "cubic", "neighbours_ang": "4 In at 2.842"}, "neighbours_ang": "3 In at 2.823, 1 In at 2.829", "move_off_the_site_ang": 0.0, "bader_charge_e": -0.8, "gap_on_a_mesh_that_misses_the_band_edges_eV": 1.08}}, {"height_ang": -8.07, "role": "the reference", "stands_at_eV": 0.004, "r2SCAN": {"without_the_guest": {"stacking": "cubic", "neighbours_ang": "4 In at 2.842"}, "neighbours_ang": "2 In at 2.821, 2 In at 2.826", "move_off_the_site_ang": 0.0, "bader_charge_e": -0.8, "gap_on_a_mesh_that_misses_the_band_edges_eV": 1.06}}], "clean_fault_r2SCAN": {"energy_mJ_per_m2": 34.8, "expansion_along_the_normal_ang": 0.02, "volume_for_each_site_ang3": 35.42}, "perfect_crystal_r2SCAN": {"space_group": "F-43m (216)", "unstrained_cell_to_which_the_indices_refer": {"a_ang": 6.566, "b_ang": 6.566, "c_ang": 6.566, "alpha": 90.0, "beta": 90.0, "gamma": 90.0}, "bulk_modulus_at_fixed_shape_and_sites_GPa": 43, "unstrained_gap_on_its_own_denser_mesh_eV": 0.0}, "structures_r2SCAN": {"about": "The atoms are those nearest the guest, in Å from it, with z along the fault's normal.", "cell_ang": [[13.928, -8.041, 0.0], [0.0, 16.083, 0.0], [0.0, 0.0, 18.974]], "at_a_height_of_-0.48_ang": ["Se 0.000 0.000 0.000", "In -2.304 1.331 0.938", "In 0.002 -2.664 0.938", "In 2.308 1.331 0.940", "In 0.003 0.000 -2.836", "Sb -4.611 -0.027 -0.019", "Sb -2.281 4.010 -0.019", "Sb -2.328 -3.984 -0.019", "Sb 2.287 4.008 -0.018", "Sb 4.617 -0.027 -0.018", "Sb 2.333 -3.984 -0.019", "Sb -2.322 1.342 -3.765", "Sb -2.293 1.325 3.790", "Sb 0.003 -2.685 -3.766", "Sb 2.328 1.341 -3.766", "Sb 0.003 -2.653 3.790", "Sb 2.301 1.326 3.791", "In 0.004 0.000 4.791"], "at_the_reference": ["Se 0.000 0.000 0.000", "In 0.002 -0.001 -2.819", "In -2.304 -1.332 0.938", "In 0.002 2.663 0.938", "In 2.310 -1.334 0.939", "Sb -2.320 1.340 -3.751", "Sb -2.287 -1.324 3.778", "Sb 0.003 2.643 3.777", "Sb 2.325 1.339 -3.750", "Sb 0.003 -2.683 -3.750", "Sb 2.293 -1.324 3.777", "Sb -4.614 0.018 -0.016", "Sb -2.323 3.988 -0.016", "Sb 2.328 3.987 -0.016", "Sb -2.289 -4.009 -0.016", "Sb 4.620 0.019 -0.016", "Sb 2.294 -4.010 -0.016"]}, "run_times": ["r²SCAN relaxation of the perfect crystal, in VASP (2 atoms): 174 s on 16 vCPUs (AMD EPYC).", "r²SCAN relaxation of a fault, with single points of it and of the perfect crystal, in VASP, 2 runs (10 to 28 atoms): 151 to 492 s each on 32 vCPUs (Intel Xeon).", "a search of a guest's sites and forms on the learned potential PET-MAD (120 atoms): 73 s on 16 vCPUs (AMD EPYC).", "r²SCAN runs of the wide cell without a guest, in VASP, 2 runs (120 atoms): 354 to 1,441 s each on 32 vCPUs (AMD EPYC).", "r²SCAN relaxation and single point of a guest at one site, in VASP, 5 runs (120 atoms): 848 to 1,000 s each on 32 vCPUs (AMD EPYC, Intel Xeon).", "HSE06 single points on r²SCAN's structures, in VASP, 3 runs (120 atoms): 1,386 to 1,630 s each on 32 vCPUs (AMD EPYC).", "PBEsol search for the perfect crystal's volume, in VASP (2 atoms): 21 s on 16 vCPUs (Intel Xeon).", "PBEsol single points on r²SCAN's structures, in VASP, 3 runs (120 atoms): 166 to 228 s each on 32 vCPUs (AMD EPYC)."]}